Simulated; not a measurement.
{"series": "On MnCl₂(10-14), one Mn atom takes one py after another", "what_changes": "their number", "about": "These values are gathered from the members' own records, and the series may have further members that aren't given here. A pair of members is compared in the methods that have both. The methods disagree on it if two put it in opposite orders, each by more than any stated margin, and it's otherwise too close to tell if one is within that margin. Signs are counted likewise. A percentage is null where the mean size is within the margin. Agreement between methods doesn't show that they're right.", "quantities": [{"quantity": "the energy to take up the last ligand, in eV", "methods_and_checks": ["A model of a step in thermal atomic layer etching. Materials and reagents are varied systematically, so this pair needn't be a known or workable etch. Each value is the energy of its equation's right side less the left, so a large positive one is a very unfavourable step. What isn't in square brackets is a gas. Each gas is the one written molecule, though some would condense or form dimers, as those of Al and Ga do strongly. Plane-wave PAW DFT, with no zero-point terms. Learned potentials proposed the structures, r²SCAN+rVV10 converged them, and any other method is a single point on those. RPBE has no dispersion term, so can put a state that dispersion binds, as it does a large adsorbed molecule, far too high. This sort of step hasn't been checked against measurements on surfaces. With two or more ligands on the atom, one search alone can miss a far lower form. "], "members": [{"member": "1", "note": "[surface] + pyridine → [Mn with 1 py]. py is pyridine.", "r²SCAN+rVV10": -1.22, "HSE06-D3(BJ)": -1.21, "rev-vdW-DF2": -1.12, "RPBE": -0.55, "ωB97M-V": -1.25}, {"member": "2", "note": "[Mn with 1 py] + pyridine → [Mn with 2 py]. With 2 py, 1 of the surface's own Cl has gone to a new site, and that state's energy includes this, on which the methods can differ much. py is pyridine. By a learned potential, the surface with 2 py on its Mn atom is metastable by about 0.8 eV.", "r²SCAN+rVV10": -0.51, "HSE06-D3(BJ)": -0.5, "rev-vdW-DF2": -0.49, "RPBE": 0.48, "ωB97M-V": -0.51}], "agreement": {"margin": 0.03, "all methods but RPBE": {"on_each_member's_sign": {"agree": 2, "disagree": 0}, "on_each_pair's_order": {"agree": 1, "disagree": 0}}, "all methods": {"on_each_member's_sign": {"agree": 1, "disagree": 1}, "on_each_pair's_order": {"agree": 1, "disagree": 0}}, "HSE06-D3(BJ) against r²SCAN+rVV10": {"on_each_member's_sign": {"agree": 2, "disagree": 0}, "on_each_pair's_order": {"agree": 1, "disagree": 0}, "mean_difference": 0.01, "mean_absolute_difference_as_percent_of_the_mean_size": 1.2, "mean_absolute_difference_in_changes_between_members_as_percent_of_their_mean_size": 0.0}, "rev-vdW-DF2 against r²SCAN+rVV10": {"on_each_member's_sign": {"agree": 2, "disagree": 0}, "on_each_pair's_order": {"agree": 1, "disagree": 0}, "mean_difference": 0.06, "mean_absolute_difference_as_percent_of_the_mean_size": 6.9, "mean_absolute_difference_in_changes_between_members_as_percent_of_their_mean_size": 11.3}, "ωB97M-V against r²SCAN+rVV10": {"on_each_member's_sign": {"agree": 2, "disagree": 0}, "on_each_pair's_order": {"agree": 1, "disagree": 0}, "mean_difference": -0.015, "mean_absolute_difference_as_percent_of_the_mean_size": 1.7, "mean_absolute_difference_in_changes_between_members_as_percent_of_their_mean_size": 4.2}, "RPBE against r²SCAN+rVV10": {"on_each_member's_sign": {"agree": 1, "disagree": 1}, "on_each_pair's_order": {"agree": 1, "disagree": 0}, "mean_difference": 0.83, "mean_absolute_difference_as_percent_of_the_mean_size": 96.0, "mean_absolute_difference_in_changes_between_members_as_percent_of_their_mean_size": 45.1}}}, {"quantity": "the energy for the atom to leave with its ligands, in eV", "methods_and_checks": ["A model of a step in thermal atomic layer etching. Materials and reagents are varied systematically, so this pair needn't be a known or workable etch. Each value is the energy of its equation's right side less the left, so a large positive one is a very unfavourable step. What isn't in square brackets is a gas. Each gas is the one written molecule, though some would condense or form dimers, as those of Al and Ga do strongly. Plane-wave PAW DFT, with no zero-point terms. Learned potentials proposed the structures, r²SCAN+rVV10 converged them, and any other method is a single point on those. RPBE has no dispersion term, so can put a state that dispersion binds, as it does a large adsorbed molecule, far too high. This sort of step hasn't been checked against measurements on surfaces. With two or more ligands on the atom, one search alone can miss a far lower form. "], "members": [{"member": "1", "note": "[Mn with 1 py] → [vacancy] + MnCl₂(py).", "r²SCAN+rVV10": 2.76, "HSE06-D3(BJ)": 2.95, "rev-vdW-DF2": 2.26, "RPBE": 0.76, "ωB97M-V": 3.03}, {"member": "2", "note": "[Mn with 2 py] → [vacancy] + MnCl₂(py)₂. With 2 py, 1 of the surface's own Cl has gone to a new site, and that state's energy includes this, on which the methods can differ much. By a learned potential, the surface with 2 py on its Mn atom is metastable by about 0.8 eV.", "r²SCAN+rVV10": 2.19, "HSE06-D3(BJ)": 2.4, "rev-vdW-DF2": 1.77, "RPBE": -0.33, "ωB97M-V": 2.45}], "agreement": {"margin": 0.03, "all methods but RPBE": {"on_each_member's_sign": {"agree": 2, "disagree": 0}, "on_each_pair's_order": {"agree": 1, "disagree": 0}}, "all methods": {"on_each_member's_sign": {"agree": 1, "disagree": 1}, "on_each_pair's_order": {"agree": 1, "disagree": 0}}, "HSE06-D3(BJ) against r²SCAN+rVV10": {"on_each_member's_sign": {"agree": 2, "disagree": 0}, "on_each_pair's_order": {"agree": 1, "disagree": 0}, "mean_difference": 0.2, "mean_absolute_difference_as_percent_of_the_mean_size": 8.1, "mean_absolute_difference_in_changes_between_members_as_percent_of_their_mean_size": 3.5}, "rev-vdW-DF2 against r²SCAN+rVV10": {"on_each_member's_sign": {"agree": 2, "disagree": 0}, "on_each_pair's_order": {"agree": 1, "disagree": 0}, "mean_difference": -0.46, "mean_absolute_difference_as_percent_of_the_mean_size": 18.6, "mean_absolute_difference_in_changes_between_members_as_percent_of_their_mean_size": 14.0}, "ωB97M-V against r²SCAN+rVV10": {"on_each_member's_sign": {"agree": 2, "disagree": 0}, "on_each_pair's_order": {"agree": 1, "disagree": 0}, "mean_difference": 0.265, "mean_absolute_difference_as_percent_of_the_mean_size": 10.7, "mean_absolute_difference_in_changes_between_members_as_percent_of_their_mean_size": 1.8}, "RPBE against r²SCAN+rVV10": {"on_each_member's_sign": {"agree": 1, "disagree": 1}, "on_each_pair's_order": {"agree": 1, "disagree": 0}, "mean_difference": -2.26, "mean_absolute_difference_as_percent_of_the_mean_size": 91.3, "mean_absolute_difference_in_changes_between_members_as_percent_of_their_mean_size": 91.2}}}, {"quantity": "the energy of the whole removal from this site, in eV", "methods_and_checks": ["A model of a step in thermal atomic layer etching. Materials and reagents are varied systematically, so this pair needn't be a known or workable etch. Each value is the energy of its equation's right side less the left, so a large positive one is a very unfavourable step. What isn't in square brackets is a gas. Each gas is the one written molecule, though some would condense or form dimers, as those of Al and Ga do strongly. Plane-wave PAW DFT, with no zero-point terms. Learned potentials proposed the structures, r²SCAN+rVV10 converged them, and any other method is a single point on those. RPBE has no dispersion term, so can put a state that dispersion binds, as it does a large adsorbed molecule, far too high. This sort of step hasn't been checked against measurements on surfaces. With two or more ligands on the atom, one search alone can miss a far lower form. "], "members": [{"member": "1", "note": "[surface] + pyridine → [vacancy] + MnCl₂(py).", "r²SCAN+rVV10": 1.53, "HSE06-D3(BJ)": 1.74, "rev-vdW-DF2": 1.14, "RPBE": 0.21, "ωB97M-V": 1.78}, {"member": "2", "note": "[surface] + 2 pyridine → [vacancy] + MnCl₂(py)₂.", "r²SCAN+rVV10": 0.45, "HSE06-D3(BJ)": 0.69, "rev-vdW-DF2": 0.17, "RPBE": -0.4, "ωB97M-V": 0.69}], "agreement": {"margin": 0.03, "all methods but RPBE": {"on_each_member's_sign": {"agree": 2, "disagree": 0}, "on_each_pair's_order": {"agree": 1, "disagree": 0}}, "all methods": {"on_each_member's_sign": {"agree": 1, "disagree": 1}, "on_each_pair's_order": {"agree": 1, "disagree": 0}}, "HSE06-D3(BJ) against r²SCAN+rVV10": {"on_each_member's_sign": {"agree": 2, "disagree": 0}, "on_each_pair's_order": {"agree": 1, "disagree": 0}, "mean_difference": 0.225, "mean_absolute_difference_as_percent_of_the_mean_size": 22.7, "mean_absolute_difference_in_changes_between_members_as_percent_of_their_mean_size": 2.8}, "rev-vdW-DF2 against r²SCAN+rVV10": {"on_each_member's_sign": {"agree": 2, "disagree": 0}, "on_each_pair's_order": {"agree": 1, "disagree": 0}, "mean_difference": -0.335, "mean_absolute_difference_as_percent_of_the_mean_size": 33.8, "mean_absolute_difference_in_changes_between_members_as_percent_of_their_mean_size": 10.2}, "ωB97M-V against r²SCAN+rVV10": {"on_each_member's_sign": {"agree": 2, "disagree": 0}, "on_each_pair's_order": {"agree": 1, "disagree": 0}, "mean_difference": 0.245, "mean_absolute_difference_as_percent_of_the_mean_size": 24.7, "mean_absolute_difference_in_changes_between_members_as_percent_of_their_mean_size": 0.9}, "RPBE against r²SCAN+rVV10": {"on_each_member's_sign": {"agree": 1, "disagree": 1}, "on_each_pair's_order": {"agree": 1, "disagree": 0}, "mean_difference": -1.08, "mean_absolute_difference_as_percent_of_the_mean_size": 109.6, "mean_absolute_difference_in_changes_between_members_as_percent_of_their_mean_size": 43.5}}}, {"quantity": "the energy of the whole removal from the bulk crystal, in eV", "methods_and_checks": ["A model of a step in thermal atomic layer etching. Materials and reagents are varied systematically, so this pair needn't be a known or workable etch. Each value is the energy of its equation's right side less the left, so a large positive one is a very unfavourable step. What isn't in square brackets is a gas. Each gas is the one written molecule, though some would condense or form dimers, as those of Al and Ga do strongly. Plane-wave PAW DFT, with no zero-point terms. Learned potentials proposed the structures, r²SCAN+rVV10 converged them, and any other method is a single point on those. RPBE has no dispersion term, so can put a state that dispersion binds, as it does a large adsorbed molecule, far too high. This sort of step hasn't been checked against measurements on surfaces. With two or more ligands on the atom, one search alone can miss a far lower form. "], "members": [{"member": "1", "note": "[Mn's share of the crystal] + pyridine → MnCl₂(py).", "r²SCAN+rVV10": 1.02, "HSE06-D3(BJ)": 1.14, "rev-vdW-DF2": 0.73, "RPBE": 0.0, "ωB97M-V": 1.16}, {"member": "2", "note": "[Mn's share of the crystal] + 2 pyridine → MnCl₂(py)₂.", "r²SCAN+rVV10": -0.07, "HSE06-D3(BJ)": 0.09, "rev-vdW-DF2": -0.25, "RPBE": -0.61, "ωB97M-V": 0.07}], "agreement": {"margin": 0.03, "all methods but RPBE": {"on_each_member's_sign": {"agree": 1, "disagree": 1}, "on_each_pair's_order": {"agree": 1, "disagree": 0}}, "all methods": {"on_each_member's_sign": {"agree": 0, "disagree": 1, "too_close_to_tell": 1}, "on_each_pair's_order": {"agree": 1, "disagree": 0}}, "HSE06-D3(BJ) against r²SCAN+rVV10": {"on_each_member's_sign": {"agree": 1, "disagree": 1}, "on_each_pair's_order": {"agree": 1, "disagree": 0}, "mean_difference": 0.14, "mean_absolute_difference_as_percent_of_the_mean_size": 25.7, "mean_absolute_difference_in_changes_between_members_as_percent_of_their_mean_size": 3.7}, "rev-vdW-DF2 against r²SCAN+rVV10": {"on_each_member's_sign": {"agree": 2, "disagree": 0}, "on_each_pair's_order": {"agree": 1, "disagree": 0}, "mean_difference": -0.235, "mean_absolute_difference_as_percent_of_the_mean_size": 43.1, "mean_absolute_difference_in_changes_between_members_as_percent_of_their_mean_size": 10.1}, "ωB97M-V against r²SCAN+rVV10": {"on_each_member's_sign": {"agree": 1, "disagree": 1}, "on_each_pair's_order": {"agree": 1, "disagree": 0}, "mean_difference": 0.14, "mean_absolute_difference_as_percent_of_the_mean_size": 25.7, "mean_absolute_difference_in_changes_between_members_as_percent_of_their_mean_size": 0.0}, "RPBE against r²SCAN+rVV10": {"on_each_member's_sign": {"agree": 1, "disagree": 0, "too_close_to_tell": 1}, "on_each_pair's_order": {"agree": 1, "disagree": 0}, "mean_difference": -0.78, "mean_absolute_difference_as_percent_of_the_mean_size": 143.1, "mean_absolute_difference_in_changes_between_members_as_percent_of_their_mean_size": 44.0}}}]}